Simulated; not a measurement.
{"material": "I4₁/amd LuVO₄(110) on P2₁/m ZrS₃(001)", "family": "junctions of semiconductors and insulators", "design": {"substrate": "ZrS3", "film": "LuVO4", "fit": 1}, "method": "One abrupt interface between two stoichiometric slabs in vacuum, at 0 K, with the film strained to the substrate. Indices are on the axes of each space group's standard setting. Each crystal was relaxed beforehand in r²SCAN+rVV10 in VASP. The learned potential PET-MAD ranked its faces and endings, and with D3 chose the arrangement, and but for magnetic metals and some other magnets set the film's thinning and inner displacements and each slab's far face, which DFT holds as they are. r²SCAN+rVV10 in our DFT code (PAW, 480 eV, dipole correction) relaxed up to 6 Å on each side of the interface, and the same atoms of each slab alone, for up to three pairs of endings. The values are those of the pair with the highest work of separation less the cost of its two cuts, which is the potential's less what the bare slabs gain in DFT. Band edges are those of the unstrained bulk crystals in HSE06, plus any spin–orbit shift from r²SCAN in VASP, lined up by the atoms' potentials in each slab's middle, and followed to the interface along any field there.", "check_against_measurements": {"summary": "The valence offsets were compared with published measurements on 103 pairs, whatever face was measured, and the conduction offsets on 40, many of them derived from measured gaps. They were 0.91 and 0.93 eV off (root mean square). Half of the valence offsets were within 0.38 eV, but 19 missed by over 1 eV, and the worst by 3.9 eV. Sorted afterwards, those with a face that is said to be made neutral by a partly filled plane, or with a warning of a field, did no better than predicting no change, and those with a gap of over 6 eV were about 1.2 eV off. The work and the dipole are unchecked. About a fifth of the library was added after this comparison: most of its magnets, ordered alloys and semimetals, every crystal of over 24 atoms, and those with Pr, Nd or a noble gas.", "properties": {"valence offset": {"bar": "missed, with a mean error in a change of 0.92 eV, against a bar of 0.35 and 1.76 for predicting no change", "least_change_taken_as_resolved": "0.95 eV"}, "conduction offset": {"bar": "missed, with a mean error in a change of 0.70 eV, against a bar of 0.35 and 1.42 for predicting no change", "least_change_taken_as_resolved": "0.95 eV"}}}, "known_limit": "Where our DFT code holds a lanthanide's 4f shell in the core, it uses pslibrary's PAW files with an added f projector. That projector was set by agreement with VASP, so a repeat in VASP isn't wholly independent.", "warnings": ["The 4f electrons of Lu are held in the core, as for a trivalent atom, by pslibrary's PAW files with an added f projector that was set by agreement with VASP.", "Nothing tests how far the two crystals would react in time, or whether this interface could be grown. Other faces, endings or oxygen contents can give very different values."], "substrate": {"formula": "ZrS3", "space_group": "P2_1/m", "lattice_lengths_A": [5.143, 3.637, 9.022], "face": "(001)", "cells_in_the_ending": 1, "outer_planes_before_relaxing": "S₂, Zr at 1.6 Å, S at 2.5 Å", "on_the_relaxed_bare_face": "each element's outermost atom lies at a depth of 0.0 Å for S and 1.6 Å for Zr", "hse06_gap_eV": 1.97, "r2scan_rvv10_gap_without_spin_orbit_coupling_eV": 1.43, "spin_orbit_coupling_included": true, "bare_ionisation_energy_eV": 6.6, "bare_electron_affinity_eV": 4.64}, "film": {"formula": "LuVO4", "space_group": "I4_1/amd", "lattice_lengths_A": [6.945, 6.945, 6.195], "face": "(110)", "cells_in_the_ending": 1, "outer_planes_before_relaxing": "O₂, LuV at 0.9 Å, O₂ at 1.9 Å, O₂ at 2.5 Å", "on_the_relaxed_bare_face": "each element's outermost atom lies at a depth of 0.0 Å for O, 0.8 Å for V and 1.1 Å for Lu", "note": "The lattice lengths are the unstrained crystal's, and the bare levels the strained film's.", "hse06_gap_eV": 4.42, "r2scan_rvv10_gap_without_spin_orbit_coupling_eV": 3.26, "spin_orbit_coupling_included": true, "bare_ionisation_energy_eV": 8.88, "bare_electron_affinity_eV": 4.46}, "fit": "3 cells of LuVO₄(110) on 5 of ZrS₃(001), with [001] along [1-10], in 93.5 Å² and 264 atoms; the film is strained by +4.9% and −2.3% in the plane and −1.8% along its normal", "values": {"valence_offset_eV": -1.92, "conduction_offset_eV": 0.53, "work_of_separation_J_per_m2": 0.25, "shortest_distance_across_A": 2.89, "interface_dipole_eV": 0.36, "alignment": "straddling (type I), with the lower conduction edge in ZrS₃ and the higher valence edge in ZrS₃"}, "standard_errors": {}, "definitions": {"valence_offset_eV": "The film's valence edge less the substrate's.", "conduction_offset_eV": "The film's conduction edge less the substrate's.", "work_of_separation_J_per_m2": "The energy to part the interface into two relaxed slabs, with the film still strained.", "shortest_distance_across_A": "The shortest distance between an atom of the substrate and one of the film.", "interface_dipole_eV": "How far joining raises the film's levels against the substrate's, from where a common vacuum level puts them."}, "search": ["the learned potential PET-MAD, with D3's dispersion, relaxed 32 placings, and has a work of separation of 0.24 J/m² for this one", "ZrS₃ ends, before relaxing and in one cell of its face, in S₂, Zr at 1.6 Å, S at 2.5 Å", "LuVO₄ ends, before relaxing and in one cell of its face, in O₂, LuV at 0.9 Å, O₂ at 1.9 Å, O₂ at 2.5 Å"], "other_endings": [], "bonding": "shortest distance across 2.89 Å (O–S, the film's atom first); contacts within 1.17 times their covalent radii and 0.7 Å of both atoms' shortest: none", "structure": {"cell_A": [[3.637, 5.143, 0.0], [-10.91, 10.286, 0.0], [0.0, 0.0, 60.48]], "symbols": "S S Zr S S Zr S S S S Zr S S Zr S S S S Zr S S Zr S S S S Zr S S Zr S S S S Zr S S Zr S S S S Zr S S Zr S S S S Zr S S Zr S S S S Zr S S Zr S S S S Zr S S Zr S S S S Zr S S Zr S S S S Zr S S Zr S S S S Zr S S Zr S S S S Zr S S Zr S S S S Zr S S Zr S S S S Zr S S Zr S S O O Lu V O O O O Lu V O O O O Lu V O O O O Lu V O O O O Lu V O O O O Lu V O O O O Lu V O O O O Lu V O O O O Lu V O O O O Lu V O O O O Lu V O O O O Lu V O O O O Lu V O O O O Lu V O O O O Lu V O O O O Lu V O O O O Lu V O O O O Lu V O O O O Lu V O O O O Lu V O O O O Lu V O O O O Lu V O O O O Lu V O O O O Lu V O O", "substrate_atoms": 120, "positions_from_the_learned_potential_A": [[-10.0, 10.2, 7.55], [-6.37, 12.26, 7.56], [-4.55, 11.23, 9.13], [-8.18, 8.66, 10.04], [-6.37, 11.23, 10.99], [-6.36, 13.8, 11.9], [-4.55, 12.76, 13.46], [-8.18, 9.68, 13.48], [-6.36, 11.37, 16.5], [-6.36, 13.43, 16.52], [-4.55, 12.39, 18.08], [-8.18, 9.82, 18.98], [-6.36, 12.39, 19.95], [-10.0, 9.82, 20.85], [-8.18, 8.78, 22.41], [-4.55, 10.85, 22.43], [-6.36, 12.54, 25.45], [-10.0, 9.46, 25.47], [-8.18, 8.42, 27.03], [-4.55, 11.0, 27.94], [-6.36, 13.55, 28.9], [-6.38, 10.98, 29.81], [-8.19, 9.89, 31.29], [-4.54, 11.89, 31.52], [-2.73, 10.2, 7.55], [-2.73, 7.12, 7.56], [-0.91, 6.09, 9.13], [-0.91, 8.66, 10.04], [-2.73, 6.08, 10.99], [-2.73, 8.66, 11.9], [-0.91, 7.62, 13.46], [-4.55, 4.54, 13.48], [-2.73, 6.23, 16.5], [-2.73, 8.29, 16.52], [-0.91, 7.25, 18.08], [-4.55, 4.68, 18.98], [-2.73, 7.25, 19.95], [-2.73, 9.82, 20.85], [-0.91, 8.78, 22.41], [-0.91, 5.7, 22.43], [-2.73, 7.39, 25.45], [-2.73, 9.46, 25.47], [-0.91, 8.42, 27.03], [-0.91, 5.85, 27.94], [-2.72, 8.41, 28.89], [-2.72, 5.84, 29.82], [-4.54, 4.75, 31.27], [-0.91, 6.76, 31.53], [-6.36, 10.2, 7.55], [-6.37, 7.12, 7.56], [-4.55, 6.09, 9.13], [-4.55, 8.66, 10.04], [-6.37, 6.08, 10.99], [-6.36, 8.66, 11.9], [-4.55, 7.62, 13.46], [-4.55, 9.68, 13.48], [-6.36, 6.23, 16.5], [-6.36, 8.29, 16.52], [-4.55, 7.25, 18.08], [-4.55, 9.82, 18.98], [-6.36, 7.25, 19.95], [-6.36, 9.82, 20.85], [-4.55, 8.78, 22.41], [-4.55, 5.7, 22.43], [-6.36, 7.39, 25.45], [-6.36, 9.46, 25.47], [-4.55, 8.42, 27.03], [-4.54, 5.85, 27.94], [-6.37, 8.41, 28.89], [-2.72, 10.98, 29.8], [-4.56, 9.85, 31.2], [-4.54, 6.81, 31.45], [0.91, 5.06, 7.55], [0.9, 1.98, 7.56], [-8.18, 11.23, 9.13], [-8.18, 13.8, 10.04], [-10.0, 11.23, 10.99], [0.91, 3.52, 11.9], [-8.18, 12.76, 13.46], [2.73, 4.54, 13.48], [-10.0, 11.37, 16.5], [0.91, 3.15, 16.52], [-8.18, 12.39, 18.08], [2.73, 4.68, 18.98], [0.91, 2.11, 19.95], [0.91, 4.68, 20.85], [-8.18, 13.93, 22.41], [-8.18, 10.85, 22.43], [0.91, 2.25, 25.45], [0.91, 4.31, 25.47], [-8.18, 13.56, 27.03], [-8.18, 10.99, 27.93], [0.91, 3.27, 28.89], [-10.0, 10.98, 29.8], [2.71, 4.74, 31.24], [-8.19, 11.94, 31.47], [-2.73, 5.06, 7.55], [0.9, 7.12, 7.56], [-0.91, 0.95, 9.13], [-0.91, 3.52, 10.04], [0.91, 6.08, 10.99], [-2.73, 3.52, 11.9], [-0.91, 2.47, 13.46], [-0.91, 4.54, 13.48], [0.91, 6.23, 16.5], [-2.73, 3.15, 16.52], [-0.91, 2.11, 18.08], [-0.91, 4.68, 18.98], [0.91, 7.25, 19.95], [-2.73, 4.68, 20.85], [-0.91, 3.64, 22.41], [2.73, 5.7, 22.43], [0.91, 7.39, 25.45], [-2.73, 4.31, 25.47], [-0.91, 3.27, 27.03], [2.73, 5.85, 27.93], [-2.73, 3.27, 28.9], [0.92, 5.85, 29.8], [-0.87, 4.72, 31.24], [-0.89, 1.65, 31.48], [-5.92, 6.09, 52.93], [-0.84, 2.25, 52.93], [-2.76, 9.31, 51.84], [1.47, 6.74, 52.09], [-4.34, 5.31, 51.11], [-2.41, 3.01, 51.1], [-1.72, 8.14, 50.39], [-1.4, 5.34, 50.4], [-3.38, 4.17, 49.52], [-1.56, 6.74, 49.45], [-0.15, 7.13, 48.56], [-2.97, 6.34, 48.57], [-1.76, 3.77, 47.97], [-1.36, 9.71, 47.97], [1.47, 6.74, 47.06], [-2.77, 9.31, 47.07], [-0.25, 2.79, 46.09], [-2.87, 10.68, 46.09], [-3.47, 5.54, 45.59], [0.36, 7.93, 45.58], [-1.56, 6.74, 44.61], [-3.38, 4.17, 44.6], [-2.01, 4.64, 43.66], [-1.12, 8.84, 43.67], [-5.96, 6.27, 43.18], [-0.8, 2.07, 43.18], [-2.77, 9.31, 42.24], [1.47, 6.74, 42.25], [-4.49, 5.36, 41.27], [-2.26, 2.97, 41.26], [-1.65, 8.11, 40.76], [-1.46, 5.36, 40.75], [-3.38, 4.16, 39.78], [-1.56, 6.74, 39.77], [-0.16, 7.13, 38.86], [-2.98, 6.34, 38.89], [-1.77, 3.77, 38.25], [-1.38, 9.71, 38.31], [1.46, 6.74, 37.32], [-2.78, 9.31, 37.41], [-0.19, 2.77, 36.42], [-2.94, 10.71, 36.48], [-3.59, 5.57, 35.86], [0.49, 7.85, 35.69], [-1.58, 6.76, 34.99], [-3.43, 4.19, 34.83], [-2.16, 4.86, 33.9], [-1.2, 8.79, 34.05], [-8.35, 11.24, 52.93], [-3.26, 7.4, 52.93], [-8.83, 9.31, 51.84], [-4.59, 6.74, 52.09], [-6.77, 10.46, 51.11], [-4.84, 8.15, 51.1], [-7.78, 8.14, 50.39], [-3.83, 10.48, 50.4], [-5.81, 9.31, 49.52], [-3.98, 11.88, 49.45], [-6.22, 7.13, 48.56], [-5.39, 11.48, 48.57], [-4.19, 8.91, 47.97], [-7.42, 9.71, 47.97], [-4.59, 6.74, 47.06], [-8.83, 9.31, 47.07], [-2.67, 7.93, 46.09], [-8.93, 10.68, 46.09], [-5.9, 10.68, 45.59], [-5.7, 7.93, 45.58], [-3.99, 11.88, 44.61], [-5.8, 9.31, 44.6], [-4.43, 9.78, 43.66], [-7.18, 8.84, 43.67], [-8.39, 11.41, 43.18], [-3.22, 7.21, 43.18], [-8.83, 9.31, 42.24], [-4.59, 6.74, 42.25], [-6.92, 10.5, 41.27], [-4.69, 8.11, 41.26], [-7.72, 8.11, 40.76], [-3.89, 10.5, 40.75], [-5.8, 9.31, 39.78], [-3.99, 11.88, 39.77], [-6.21, 7.14, 38.89], [-5.39, 11.49, 38.86], [-4.18, 8.91, 38.3], [-7.42, 9.7, 38.26], [-4.6, 6.74, 37.39], [-8.83, 9.31, 37.37], [-2.61, 7.91, 36.47], [-9.0, 10.72, 36.44], [-6.06, 10.75, 35.71], [-5.59, 7.89, 35.84], [-3.93, 11.89, 34.98], [-5.74, 9.29, 34.82], [-4.32, 9.85, 34.07], [-6.99, 8.64, 33.88], [0.14, 6.09, 52.93], [-5.69, 12.54, 52.93], [-0.34, 4.17, 51.84], [-7.01, 11.88, 52.09], [1.72, 5.31, 51.11], [-7.26, 13.3, 51.1], [0.71, 2.99, 50.39], [-9.89, 10.48, 50.4], [2.68, 4.17, 49.52], [0.86, 1.59, 49.45], [-8.64, 12.28, 48.56], [-0.55, 1.2, 48.57], [-6.61, 14.06, 47.97], [1.06, 4.56, 47.97], [-7.02, 11.88, 47.06], [-0.35, 4.16, 47.07], [-5.1, 13.07, 46.09], [-0.45, 5.54, 46.09], [2.59, 5.54, 45.59], [-8.13, 13.07, 45.58], [0.86, 1.59, 44.61], [2.68, 4.17, 44.6], [-6.86, 14.92, 43.66], [1.3, 3.7, 43.67], [0.1, 6.27, 43.18], [-5.65, 12.35, 43.18], [-0.35, 4.17, 42.24], [-7.02, 11.88, 42.25], [1.57, 5.36, 41.27], [-7.11, 13.25, 41.26], [0.77, 2.97, 40.76], [-9.95, 10.5, 40.75], [2.68, 4.16, 39.78], [0.86, 1.59, 39.77], [-8.63, 12.28, 38.87], [-0.55, 1.2, 38.87], [-6.6, 14.05, 38.26], [1.05, 4.57, 38.26], [-7.02, 11.88, 37.32], [-0.35, 4.17, 37.37], [-5.03, 13.07, 36.4], [-0.52, 5.56, 36.42], [2.46, 5.59, 35.74], [-8.01, 13.03, 35.75], [0.87, 1.61, 34.97], [2.7, 4.17, 34.78], [-10.49, 9.92, 33.95], [1.36, 3.56, 33.91]], "relaxed_positions_A": [[-10.0, 10.2, 7.55], [-6.37, 12.26, 7.56], [-4.55, 11.23, 9.13], [-8.18, 8.66, 10.04], [-6.37, 11.23, 10.99], [-6.36, 13.8, 11.9], [-4.55, 12.76, 13.46], [-8.18, 9.68, 13.48], [-6.36, 11.37, 16.5], [-6.36, 13.43, 16.52], [-4.55, 12.39, 18.08], [-8.18, 9.82, 18.98], [-6.36, 12.39, 19.95], [-10.0, 9.82, 20.85], [-8.18, 8.78, 22.41], [-4.55, 10.85, 22.43], [-6.36, 12.54, 25.45], [-10.0, 9.46, 25.47], [-8.18, 8.42, 27.03], [-4.55, 11.0, 27.93], [-6.36, 13.55, 28.9], [-6.37, 10.98, 29.8], [-8.2, 9.86, 31.26], [-4.54, 11.89, 31.52], [-2.73, 10.2, 7.55], [-2.73, 7.12, 7.56], [-0.91, 6.09, 9.13], [-0.91, 8.66, 10.04], [-2.73, 6.08, 10.99], [-2.73, 8.66, 11.9], [-0.91, 7.62, 13.46], [-4.55, 4.54, 13.48], [-2.73, 6.23, 16.5], [-2.73, 8.29, 16.52], [-0.91, 7.25, 18.08], [-4.55, 4.68, 18.98], [-2.73, 7.25, 19.95], [-2.73, 9.82, 20.85], [-0.91, 8.78, 22.41], [-0.91, 5.7, 22.43], [-2.73, 7.39, 25.45], [-2.73, 9.46, 25.47], [-0.91, 8.42, 27.03], [-0.91, 5.85, 27.93], [-2.72, 8.41, 28.9], [-2.72, 5.84, 29.81], [-4.54, 4.72, 31.24], [-0.91, 6.75, 31.53], [-6.36, 10.2, 7.55], [-6.37, 7.12, 7.56], [-4.55, 6.09, 9.13], [-4.55, 8.66, 10.04], [-6.37, 6.08, 10.99], [-6.36, 8.66, 11.9], [-4.55, 7.62, 13.46], [-4.55, 9.68, 13.48], [-6.36, 6.23, 16.5], [-6.36, 8.29, 16.52], [-4.55, 7.25, 18.08], [-4.55, 9.82, 18.98], [-6.36, 7.25, 19.95], [-6.36, 9.82, 20.85], [-4.55, 8.78, 22.41], [-4.55, 5.7, 22.43], [-6.36, 7.39, 25.45], [-6.36, 9.46, 25.47], [-4.55, 8.42, 27.03], [-4.54, 5.85, 27.93], [-6.37, 8.41, 28.9], [-2.72, 10.98, 29.8], [-4.55, 9.84, 31.2], [-4.54, 6.78, 31.49], [0.91, 5.06, 7.55], [0.9, 1.98, 7.56], [-8.18, 11.23, 9.13], [-8.18, 13.8, 10.04], [-10.0, 11.23, 10.99], [0.91, 3.52, 11.9], [-8.18, 12.76, 13.46], [2.73, 4.54, 13.48], [-10.0, 11.37, 16.5], [0.91, 3.15, 16.52], [-8.18, 12.39, 18.08], [2.73, 4.68, 18.98], [0.91, 2.11, 19.95], [0.91, 4.68, 20.85], [-8.18, 13.93, 22.41], [-8.18, 10.85, 22.43], [0.91, 2.25, 25.45], [0.91, 4.31, 25.47], [-8.18, 13.56, 27.03], [-8.18, 10.99, 27.93], [0.91, 3.27, 28.9], [-10.0, 10.99, 29.8], [2.72, 4.72, 31.23], [-8.19, 11.92, 31.5], [-2.73, 5.06, 7.55], [0.9, 7.12, 7.56], [-0.91, 0.95, 9.13], [-0.91, 3.52, 10.04], [0.91, 6.08, 10.99], [-2.73, 3.52, 11.9], [-0.91, 2.47, 13.46], [-0.91, 4.54, 13.48], [0.91, 6.23, 16.5], [-2.73, 3.15, 16.52], [-0.91, 2.11, 18.08], [-0.91, 4.68, 18.98], [0.91, 7.25, 19.95], [-2.73, 4.68, 20.85], [-0.91, 3.64, 22.41], [2.73, 5.7, 22.43], [0.91, 7.39, 25.45], [-2.73, 4.31, 25.47], [-0.91, 3.27, 27.03], [2.73, 5.85, 27.92], [-2.73, 3.27, 28.9], [0.91, 5.85, 29.8], [-0.89, 4.7, 31.23], [-0.9, 1.63, 31.5], [-5.93, 6.11, 52.88], [-0.84, 2.27, 52.88], [-2.77, 9.33, 51.79], [1.47, 6.76, 52.04], [-4.35, 5.33, 51.07], [-2.41, 3.02, 51.05], [-1.72, 8.15, 50.35], [-1.4, 5.35, 50.35], [-3.38, 4.18, 49.47], [-1.56, 6.75, 49.4], [-0.16, 7.15, 48.51], [-2.97, 6.36, 48.52], [-1.76, 3.79, 47.93], [-1.37, 9.72, 47.93], [1.47, 6.75, 47.02], [-2.78, 9.32, 47.03], [-0.25, 2.8, 46.05], [-2.87, 10.7, 46.04], [-3.48, 5.55, 45.54], [0.35, 7.95, 45.53], [-1.57, 6.75, 44.56], [-3.38, 4.18, 44.55], [-2.01, 4.65, 43.61], [-1.12, 8.86, 43.62], [-5.97, 6.28, 43.13], [-0.8, 2.08, 43.14], [-2.78, 9.32, 42.19], [1.47, 6.75, 42.2], [-4.49, 5.37, 41.22], [-2.27, 2.98, 41.22], [-1.66, 8.12, 40.72], [-1.46, 5.37, 40.71], [-3.38, 4.18, 39.74], [-1.56, 6.75, 39.72], [-0.15, 7.16, 38.82], [-2.99, 6.33, 38.85], [-1.77, 3.77, 38.25], [-1.38, 9.73, 38.3], [1.46, 6.75, 37.33], [-2.78, 9.32, 37.4], [-0.19, 2.77, 36.42], [-2.94, 10.74, 36.48], [-3.62, 5.57, 35.88], [0.52, 7.87, 35.72], [-1.56, 6.78, 34.99], [-3.41, 4.21, 34.84], [-2.14, 4.9, 33.94], [-1.17, 8.78, 34.06], [-8.35, 11.25, 52.88], [-3.26, 7.41, 52.88], [-8.83, 9.33, 51.79], [-4.59, 6.76, 52.04], [-6.77, 10.47, 51.07], [-4.84, 8.17, 51.05], [-7.78, 8.15, 50.35], [-3.83, 10.5, 50.35], [-5.81, 9.32, 49.47], [-3.99, 11.89, 49.4], [-6.22, 7.15, 48.51], [-5.4, 11.5, 48.52], [-4.19, 8.93, 47.93], [-7.43, 9.72, 47.93], [-4.59, 6.75, 47.02], [-8.84, 9.32, 47.03], [-2.68, 7.94, 46.05], [-8.93, 10.7, 46.04], [-5.9, 10.69, 45.54], [-5.71, 7.95, 45.53], [-3.99, 11.89, 44.56], [-5.81, 9.32, 44.55], [-4.44, 9.8, 43.61], [-7.18, 8.86, 43.62], [-8.39, 11.43, 43.13], [-3.23, 7.22, 43.14], [-8.84, 9.32, 42.19], [-4.59, 6.75, 42.2], [-6.92, 10.52, 41.22], [-4.69, 8.12, 41.22], [-7.72, 8.12, 40.72], [-3.89, 10.52, 40.71], [-5.81, 9.32, 39.74], [-3.99, 11.89, 39.72], [-6.21, 7.17, 38.85], [-5.4, 11.48, 38.83], [-4.19, 8.91, 38.28], [-7.43, 9.73, 38.26], [-4.6, 6.75, 37.38], [-8.84, 9.32, 37.36], [-2.61, 7.91, 36.46], [-9.01, 10.74, 36.44], [-6.08, 10.74, 35.77], [-5.57, 7.89, 35.82], [-3.91, 11.93, 34.99], [-5.74, 9.32, 34.84], [-4.35, 9.94, 34.08], [-7.02, 8.68, 33.92], [0.14, 6.11, 52.88], [-5.69, 12.55, 52.88], [-0.34, 4.19, 51.79], [-7.02, 11.9, 52.04], [1.72, 5.33, 51.07], [-7.26, 13.31, 51.05], [0.7, 3.01, 50.35], [-9.89, 10.5, 50.35], [2.68, 4.18, 49.47], [0.86, 1.61, 49.4], [-8.64, 12.29, 48.51], [-0.55, 1.21, 48.52], [-6.61, 14.07, 47.93], [1.06, 4.58, 47.93], [-7.02, 11.89, 47.02], [-0.35, 4.18, 47.03], [-5.1, 13.09, 46.05], [-0.45, 5.55, 46.04], [2.59, 5.55, 45.54], [-8.13, 13.09, 45.53], [0.86, 1.61, 44.56], [2.68, 4.18, 44.55], [-6.86, 14.94, 43.61], [1.3, 3.71, 43.62], [0.09, 6.28, 43.13], [-5.65, 12.37, 43.14], [-0.35, 4.18, 42.19], [-7.02, 11.89, 42.2], [1.57, 5.37, 41.22], [-7.12, 13.27, 41.22], [0.77, 2.98, 40.72], [-9.95, 10.52, 40.71], [2.68, 4.18, 39.74], [0.86, 1.61, 39.72], [-8.63, 12.31, 38.83], [-0.56, 1.2, 38.83], [-6.61, 14.05, 38.25], [1.05, 4.59, 38.26], [-7.02, 11.9, 37.34], [-0.35, 4.18, 37.36], [-5.03, 13.07, 36.4], [-0.52, 5.58, 36.42], [2.43, 5.58, 35.79], [-7.98, 13.04, 35.75], [0.9, 1.64, 34.98], [2.7, 4.19, 34.8], [-10.49, 9.99, 33.98], [1.36, 3.58, 33.95]], "largest_force_eV_per_A": 0.031}, "run_times": ["structure search with the learned potential PET-MAD and D3 (264 atoms): 342 s on 16 vCPUs (Intel Xeon).", "r²SCAN+rVV10 potentials and edges of a bulk crystal in our DFT code (8 atoms): 8 s on 16 vCPUs (AMD EPYC).", "HSE06 band edges of a bulk crystal in our DFT code (8 atoms): 9 s on 16 vCPUs (AMD EPYC).", "r²SCAN+rVV10 potentials and edges of a bulk crystal in our DFT code (12 atoms): 6 s on 16 vCPUs (AMD EPYC).", "HSE06 band edges of a bulk crystal in our DFT code (12 atoms): 53 s on 16 vCPUs (AMD EPYC).", "r²SCAN+rVV10 relaxation of a slab in our DFT code (264 atoms): 6,906 s on 60 vCPUs (Intel Xeon).", "r²SCAN+rVV10 single point of a slab in our DFT code (264 atoms): 1,790 s on 60 vCPUs (Intel Xeon).", "r²SCAN+rVV10 relaxation of a slab in our DFT code (120 atoms): 124 s on 16 vCPUs (AMD EPYC).", "r²SCAN+rVV10 single point of a slab in our DFT code (120 atoms): 83 s on 16 vCPUs (Intel Xeon).", "r²SCAN+rVV10 relaxation of a slab in our DFT code (144 atoms): 2,687 s on 16 vCPUs (Intel Xeon).", "r²SCAN+rVV10 single point of a slab in our DFT code (144 atoms): 531 s on 16 vCPUs (Intel Xeon)."]}